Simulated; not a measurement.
{"reaction": "SiCl(CH3)3 + H → Si(CH3)3 + HCl", "what": "Abstraction in the gas: H takes Cl from Si.", "about": "One reaction of two uncharged molecules in the gas. The first is a precursor for atomic layer or chemical vapour deposition, a fragment of one or the product of its earlier exchanges, and the other a co-reactant, etchant, by-product or radical that it may meet. Such reactions run where doses overlap, and are only analogues of those on a surface. The reaction was listed by rule, so the same pair may react faster in another way, and its molecules may never have been made. Each is taken as a monomer, though some, such as BH3 and many of Al's, dimerise. Formulas show which atoms are joined, and no multiple bonds.", "method": {"program": "PySCF 2.15.1, in Gaussian basis sets with density fitting. Elements beyond Kr have scalar-relativistic core potentials, and lighter ones no relativity.", "search": "The learned potential OrbMol-v2 searched each molecule's shapes, conformers and spins. It sought the path from random guesses with the bonds half made, and by drawing the free molecules together, and followed each saddle down on both sides. Isomers of one complex are taken to interconvert freely.", "structures": "The lowest few forms of each molecule and the lowest path's saddles were relaxed in ωB97X-D3(BJ), in def2-TZVP with def2-SVP on C and H. So were that path's intermediates, and the reactants' complex and the deepest one where the potential binds them by over 34 kJ/mol, in one whole spin. That functional also gave the harmonic vibrations (by finite differences), the dipoles, the Mayer bond orders and the Hirshfeld charges, whose free atoms are spherical, spin-restricted Hartree–Fock ones.", "energies": "Single points on those structures in def2-TZVPD, with no counterpoise correction. ωB97M-V is the main method, and each molecule has the spin that is lowest in it. Open shells are unrestricted, and so is a singlet saddle, pair's complex or molecule with a partly filled d shell, where ωB97X-D3(BJ) finds that lower. Those states were tested for stability only in that functional, from which the others start. The d⁰ molecules of Cr, Ru and Os were tested too, unless a doubt says otherwise, but are taken as open shells only where all four functionals prefer that by 8 kJ/mol or more, since exact exchange favours it. Other singlet molecules are restricted and untested. r²SCAN has no exact exchange, and usually puts barriers too low. Spin–orbit coupling is left out, but for the levels of free O, OH and halogen atoms, which are from separate first-order PBE0 runs in our DFT code.", "CCSD(T)": "On restricted Hartree–Fock orbitals with a frozen core, in def2-TZVPP, plus MP2's change on going to def2-QZVPP. It isn't extrapolated to a complete basis. Transition metals' outer s and p shells, and the d shells of Ga to Br and In to I, are correlated in these valence bases with no counterpoise correction, which overbinds their saddles and complexes (by up to 26 kJ/mol, or 39%, in a few tests in MP2).", "thermal_terms": "Ideal gases at 1 bar, of rigid rotors with unscaled harmonic vibrations, each in one conformer. The entropy of modes under about 100 cm⁻¹ is damped by Grimme's formula. All the methods share these terms.", "rates": "Transition-state theory from the free reactants over each saddle, with Eckart's tunnelling. That is in series with their meeting, as hard spheres 5 Å across, and with the products' parting, by detailed balance with such a meeting (or for a single product, with its falling apart at kT/h). They're forward rates, in the limit of high pressure, with any complex in a steady state. An error of 10 kJ/mol changes one eightfold at 300 °C. The shared entropies' error can be tenfold too, and isn't in the spread."}, "known_errors": ["Against measurements on small molecules, ωB97M-V missed three of our five marks. Its reaction enthalpies are off by 7 kJ/mol on average (8%) in 27 cases with no transition metal, which passed, and by 20 (24%) in 14 with one, which missed. Its 16 rates of abstraction are off threefold on average, which passed. Its 12 other rates are off twentyfold, and their changes between like cases by 106%, which missed. The worst are its only two of transition metals: Ti(NMe2)4 with NH3 is ten million times too slow, for no known reason, and Fe(CO)4 with H2, which changes spin, 20,000 times too fast. Its 20 activation energies are off by 7 kJ/mol (42%), which missed. In that order CCSD(T), which lacks that Ti case, is off by 6%, 16%, elevenfold, eightfold and 21%. Four more cases have no calculated rate. Nearly all the rates are of silanes and germanes, and none is of Mo, W, Ru, Rh or Ir, nor of an exchange between centres, a silylation, an addition to an oxo or a transfer of O.", "In 47 random cases with a rate, most of them small, a separate search from other random starts gave one over ten times higher in 1 (2%), by 300,000 times, and over ten times lower in 2.", "DFT refines only the potential's lowest saddle for a stage, unless that fails. "], "molecules": {"SiCl(CH3)3": {"spin": "singlet", "reacting_bonds": ["Si–Cl 2.08 Å, order 1.09"], "charges_e": ["Si +0.39"], "dipole_D": 2.32, "symmetry_number": 3}, "H": {"spin": "doublet", "dipole_D": 0.0, "symmetry_number": 1}, "Si(CH3)3": {"spin": "doublet", "dipole_D": 0.75, "symmetry_number": 3}, "HCl": {"spin": "singlet", "reacting_bonds": ["H–Cl 1.28 Å, order 0.99"], "dipole_D": 1.26, "symmetry_number": 1}}, "reaction_enthalpy_at_298_K_kJ_mol": {"ωB97M-V": 72.2, "PW6B95-D3(BJ)": 61.4, "PBE0-D3(BJ)": 61.2, "r²SCAN-D4": 56.5, "CCSD(T)": 60.8, "range": "15.7 kJ/mol, 25% of their mean size", "signs": "agree"}, "of_which_zero_point_kJ_mol": 10.4, "reaction_entropy_at_298_K_J_mol_K": 47.1, "ωB97M-V_reaction_free_energy_at_1_bar_kJ_mol": {"100 °C": 54.7, "200 °C": 50.4, "300 °C": 46.4, "400 °C": 42.6}, "paths": [{"whole_spin": "doublet", "tries": 144, "path": "The lowest found. A lower one may exist.", "stages": [{"saddle_between": "the reactants' complex and the products' complex, by descents on the potential, whose saddle is like this one", "imaginary_mode_cm-1": "267i", "enthalpy_over_the_free_reactants_at_298_K_kJ_mol": {"ωB97M-V": 84.0, "PW6B95-D3(BJ)": 68.5, "PBE0-D3(BJ)": 69.4, "r²SCAN-D4": 56.6, "CCSD(T)": 85.6, "range": "29.0 kJ/mol, 40% of their mean size", "signs": "agree"}, "of_which_zero_point_kJ_mol": 10.9, "entropy_at_298_K_J_mol_K": -89.9, "parting": ["Si–Cl 2.32 Å, order 0.73"], "forming": ["H–Cl 1.98 Å, order 0.21"], "other_bonds_between_the_two": ["Si–H 1.69 Å, order 0.50"], "charge_on_the_first_reactants_atoms_e": -0.03, "spin_on_them": 0.65, "structure_Å": "C 0.00 0.00 0.00; H 0.83 0.51 0.52; H -0.75 0.76 -0.27; H 0.39 -0.44 -0.93; Si -0.72 -1.32 1.10; C 0.51 -2.67 1.49; H 1.31 -2.26 2.14; H 0.02 -3.49 2.04; H 0.95 -3.08 0.58; C -1.17 -0.60 2.80; H -0.23 -0.35 3.32; H -1.71 -1.33 3.41; H -1.78 0.31 2.72; Cl -1.86 -2.64 -0.43; H -2.38 -1.20 0.82"}]}], "rates": {"°C": [100, 200, 300, 400], "log10_rate_constant_cm3_per_molecule_and_s": {"ωB97M-V": [-22.9, -20.3, -18.6, -17.4], "PW6B95-D3(BJ)": [-20.7, -18.6, -17.2, -16.2], "PBE0-D3(BJ)": [-20.8, -18.7, -17.3, -16.2], "r²SCAN-D4": [-19.0, -17.3, -16.1, -15.3], "CCSD(T)": [-23.1, -20.5, -18.7, -17.5], "range": [4.1, 3.2, 2.6, 2.2]}, "ωB97M-V_log10_chance_per_collision": [-14.2, -11.7, -10.0, -8.8], "ωB97M-V_limited_at_300_°C_by": "a saddle", "ωB97M-V_tunnelling_factor_at_the_highest_saddle": [1.0, 1.0, 1.0, 1.0]}, "run_times": ["search over shapes, conformers and spins, with the learned potential OrbMol-v2, 3 runs (2 to 14 atoms): 10 to 29 s each on 4 vCPUs (AMD EPYC, Intel Xeon).", "ωB97X-D3(BJ) relaxations and vibrations, and single points in four functionals, in PySCF (14 atoms): 279 s on 8 vCPUs (Intel Xeon).", "ωB97X-D3(BJ) relaxations and vibrations, and single points in four functionals, in PySCF, 3 runs (1 to 13 atoms): 3 to 464 s each on 4 vCPUs (AMD EPYC).", "search for a reaction's path, with the learned potential OrbMol-v2, 2 runs (15 atoms): 304 to 415 s each on 16 vCPUs (AMD EPYC).", "ωB97X-D3(BJ) saddle search and vibrations, and single points in four functionals, in PySCF (15 atoms): 357 s on 8 vCPUs (AMD EPYC).", "CCSD(T) in a triple-zeta basis, and MP2 in that and a quadruple-zeta one, in PySCF, 3 runs (13 to 15 atoms): 504 to 3,853 s each on 16 vCPUs (AMD EPYC).", "CCSD(T) in a triple-zeta basis, and MP2 in that and a quadruple-zeta one, in PySCF, 2 runs (1 to 2 atoms): 2 to 4 s each on 4 vCPUs (AMD EPYC)."]}